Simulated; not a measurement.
{"formula": "Ta3NbMn8", "space_group": "P3m1", "property": "plasma frequency and Fermi velocity", "method": {"name": "r²SCAN", "program": "The DFT code and BoltzTraP2 26.3.1", "known_error": "In our tests on 28 metals, its plasma frequencies missed the measured ones by 13% in the median and were mostly too high, most of all in the magnets Fe and FeSn, at 1.7 and 2.6 times the measured."}, "notes": ["BoltzTraP2 interpolated the bands from 1220 irreducible k-points. The sums over the Fermi surface are at 300 K, without spin–orbit coupling, averaged over magnetic domains. The plasma frequency is Drude's, unscreened. All electrons are taken to have one mean free path λ, which isn't calculated. Correlations that make electrons heavier are left out.", "These are the figures of the magnetic order that is given, and can change much with that order.", "The remaining notes are on the crystal's structure and ground state.", "A non-collinear magnetic order, of which none was calculated, may be lower.", "r²SCAN can give a metal moments that are too large, or that the real one lacks, and can choose the wrong order."], "caution": "The crystal's structure or ground state is in some doubt; see the notes after the results.", "values": {"plasma_frequency_eV": 1.91, "rms_fermi_velocity_1e5_m_per_s": 1.65, "resistivity_times_mean_free_path_1e-16_ohm_m2": 24.5, "lowest_plasma_frequency_eV": 1.72, "highest_plasma_frequency_eV": 2.25, "resistivity_times_mean_free_path_along_best_axis_1e-16_ohm_m2": 17.8, "resistivity_times_mean_free_path_along_worst_axis_1e-16_ohm_m2": 30.1}, "structure": {"cell": {"a": 4.986, "c": 8.002}, "sites": [["Ta", "1a", 0, 0, 0], ["Ta", "1a", 0, 0, 0.3627], ["Ta", "1b", "1/3", "2/3", 0.4992], ["Nb", "1b", "1/3", "2/3", 0.8628], ["Mn", "1c", "2/3", "1/3", 0.4315], ["Mn", "1c", "2/3", "1/3", 0.9316], ["Mn", "3d", 0.495, 0.505, 0.182], ["Mn", "3d", 0.8384, 0.1616, 0.6805]], "relaxed_in": "r²SCAN", "starting_structure": "a guess, made by putting other elements into another crystal's structure, and relaxing or resizing it with learned potentials"}, "ground_state": {"method": "r²SCAN", "program": "dft", "energy_above_hull_meV_per_atom": 0, "magnetic_order": "antiferromagnetic"}, "notes_on_the_results": {"notes": ["The plasma frequency is 1.72 eV in the ab plane and 2.25 along c, with a root mean square of 1.91. On their own k-mesh, these sums have 0.74 states per eV and atom at the Fermi level.", "The resistivity times λ is 30.1 × 10⁻¹⁶ Ω m² in the ab plane and 17.8 along c, with a harmonic mean of 24.5.", "The remaining notes are on the crystal's structure and ground state.", "In its magnetic order, a distortion strains the crystal by up to 1.2% and shifts atoms by up to 0.09 Å, which is averaged out in the structure that is given."]}, "run_times": {"this_property": ["r²SCAN single point with band energies, 15 runs (24 atoms, 240 k-points, spin-polarised): from 2.1 min (bands at 70 k-points) to 4.0 min (bands at 244 k-points) on 16 vCPUs (AMD EPYC), summing to 50 min.", "BoltzTraP2, band interpolation and Boltzmann transport, 4 runs (24 atoms, 28 bands): from 4 s (70 irreducible k-points) to 12 s (1,220 irreducible k-points) on 4 vCPUs, summing to 28 s.", "Together these used 13 vCPU-hours."]}}